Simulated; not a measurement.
{"property": "local vibrational modes of a defect", "host": "wurtzite GaN", "formula": "GaN", "defect": "Si on a site of Ga paired with an interstitial N", "symbol": "Si_Ga–N_i", "charge": "+1", "space_group_of_the_host": "P6_3mc", "series": ["Local modes of an interstitial N paired with another defect, in wurtzite GaN", "Local modes of Si_Ga–N_i in wurtzite GaN, by charge", "Local modes of Si_Ga–N_i(+1) across hosts"], "method": "Every value is calculated by DFT, and not measured, in the plane-wave PAW program VASP 6.6.1, and is in the meta-GGA r²SCAN unless it's under another method's name. The cell has 72 sites, on the lattice of r²SCAN in our DFT code, with one mean-value k-point, a cutoff of 500 eV and the PAW files Ga_d_GW, N_GW_new and Si. Its charge has a uniform background, and its forces no correction for that. Each run began with a rough one in PBEsol, from neutral atoms, whose mismatch in charge can set off a BRMIX warning there. The form and spin that it starts from were the lowest at this charge in HSE06, in a search of many sites, shapes and spins in our DFT code, on an earlier build, in which this charge is stable for some Fermi levels. That leaves out states whose carrier spreads into the host's bands. Such a search misses a lower form in about 4% of cases. r²SCAN relaxed that start, and moved each light atom (N#1 and Si#2) by ±0.02 Å along three axes. The other force constants began as the perfect supercell's in r²SCAN, with guessed springs for new bonds. Those that a local mode needs were then calculated, by further moves along it, until at least 95% of it lay along calculated moves. That analysis is by our own code. To compare methods, the screened hybrid HSE06 and the GGAs PBEsol and RPBE were each set to relax the defect in that cell, and to move it there along the highest of those modes, up to three (only the highest of a degenerate set), allowing for a small change in their shape. All keep that one lattice. Each method's own would change its values. There is no dispersion term, spin–orbit coupling, temperature or zero-point expansion of the lattice.", "lab_check": "For modes of heavier atoms, r²SCAN passed a check against 45 measured lines in semiconductors, with none in an oxide. It found no mode for one. Its harmonic values of the rest were 2.0% off on average and 9% at worst, and its changes between defects in one host were 8% off, with the right sign in 269 of the 270 that were over 3%. HSE06 was about 2% off, and PBEsol and RPBE 3 to 4% too low. Over both H and heavier atoms, 45 isotope shifts were 4.6% off. Most of the measured lines were read in abstracts, reviews and tables, and no mode in a gap of the host's bands was among them.", "known_error": "In 95 defects in oxides, nitrides and other crystals with wide gaps, a cell of about twice this size changed local modes by 0.5% on average and 2.6% at most, but for one that relaxed otherwise. A 2×2×2 k-mesh changed those of about 120 defects by 0.2% on average and 3% at most. Harder PAW files at 950 eV changed 115 defects' modes by 0.5% on average and 7% at most. Moving every atom changed three defects' by at most 0.2%. A mode near a band's edge can count as local in one cell and not in another, and one can be missed if it's weakly localised, above all in a gap, or if it lies mostly on a displaced neighbour. Under 1,000 cm⁻¹ HSE06's values, which come from its forces, are now and then rough. ", "definitions": "A local mode here lies outside the perfect crystal's phonon bands (over 1% above their top, or in a gap and 2.5% clear of them), and has at least 30% of its kinetic energy on the light atoms and their neighbours. The defect's other atoms may have modes of their own, which are given apart, and only where they were calculated and lie over 2% above the bands. The point group is that of the atoms within about 3 Å of the defect, to 0.05 Å. Modes that it makes degenerate are given as one, at their mean, since the cell's shape and its k-points can split them, and can lower the point group too. Wavenumbers are harmonic unless they're called anharmonic, and are for each element's commonest isotope. Whether a mode shows in infrared absorption or Raman scattering isn't calculated. A light atom's force constants and own wavenumbers are with every other atom held, along its three principal axes, and aren't lines of a spectrum. Its quartiles are those of the wavenumbers among which its kinetic energy along that axis is shared once all atoms move. Inside the host's bands these are rough, since they rest mostly on the perfect crystal's force constants, and are no sharp lines. A small v is a vacancy.", "structure_in_r²SCAN": {"shape": "One Si lies on a 4-fold site of Ga, with 4 N at 1.69 to 1.78 Å. One N lies 0.72 Å from a 4-fold site of N, with 1 N at 1.35 Å, 1 Si at 1.69 Å and 1 Ga at 1.93 Å. Those two atoms are 1.69 Å apart. Of the host's other atoms, these have drawn apart: Ga–N from 1.95 to 2.61 Å.", "point_group": "Cs", "atoms_Å": {"N#1": "0.000 0.000 0.000", "Si#2": "-0.307 0.201 -1.647", "N#3": "-0.878 0.527 0.883", "N#4": "1.136 -0.643 -2.185", "N#5": "-0.412 1.925 -2.073", "N#6": "-1.847 -0.581 -2.075", "Ga#7": "1.364 -0.782 1.122", "Ga#8": "1.189 -0.674 -4.131", "Ga#9": "1.164 2.961 -1.413", "Ga#10": "-0.480 2.339 1.280", "Ga#11": "-1.967 -2.465 -1.411", "Ga#12": "-2.237 -0.728 1.304"}, "largest_force_left_eV/Å": 0.005}, "electrons_in_r²SCAN": {"net_spin_μB": 1, "moments_in_the_atoms'_spheres_μB": {"N#1": 0.12, "N#3": 0.51}, "least_gap_within_one_spin_at_the_k_point_eV": 0.84, "energies_of_other_net_spins_above_it_unrelaxed_eV": {"3 μB": 2.79}}, "top_of_the_host's_phonon_bands_in_r²SCAN": "742 cm⁻¹, from the force constants of a perfect cell of 156 sites. Those lack the long-range field of the longest longitudinal optical waves, which may lie higher, or in a gap. Without that field a gap among the optical bands can also close, and a mode in it then isn't listed.", "local_modes": [{"r²SCAN_wavenumber_cm⁻¹": 1279, "degeneracy": 1, "lies": "72% above the host's phonon bands", "motion": "It mainly stretches N#3–N#1.", "shares_of_its_kinetic_energy": {"N#1": 0.56, "N#3": 0.42}, "moves_for_a_longest_of_1": {"N#1": "0.50 -0.30 -0.81", "Si#2": "0.04 -0.01 0.09", "N#3": "-0.55 0.34 0.57", "N#4": "-0.04 0.02 0.05"}, "changes_of_bonds_with_those_moves": {"N#1–N#3": 1.84, "N#1–Si#2": -0.76}, "direction_of_N#1's_move": "36° from the c axis", "isotopes_in_r²SCAN": [{"change": "¹⁵N in place of ¹⁴N at N#1", "wavenumber_cm⁻¹": 1255, "shift_cm⁻¹": -24.0}, {"change": "¹⁵N in place of ¹⁴N at N#3", "wavenumber_cm⁻¹": 1261, "shift_cm⁻¹": -17.8}], "by_method_cm⁻¹": {"r²SCAN": 1279, "HSE06": 1338, "PBEsol": 1278, "RPBE": 1268}, "methods'_range_as_%_of_their_mean": 5.4}, {"r²SCAN_wavenumber_cm⁻¹": 897, "degeneracy": 1, "lies": "21% above the host's phonon bands", "motion": "It's shared by N#1 and Si#2.", "shares_of_its_kinetic_energy": {"N#1": 0.62, "Si#2": 0.25, "N#3": 0.08}, "moves_for_a_longest_of_1": {"N#1": "0.57 -0.34 0.75", "Si#2": "-0.11 0.06 -0.43", "N#3": "-0.22 0.14 0.24", "N#4": "0.06 -0.02 0.06"}, "changes_of_bonds_with_those_moves": {"N#1–N#3": 0.37, "N#1–Si#2": 1.33, "N#1–Ga#7": -1.0, "Si#2–N#5": -0.17, "Si#2–N#6": -0.16}, "direction_of_N#1's_move": "42° from the c axis", "isotopes_in_r²SCAN": [{"change": "¹⁵N in place of ¹⁴N at N#1", "wavenumber_cm⁻¹": 879, "shift_cm⁻¹": -18.4}, {"change": "³⁰Si in place of ²⁸Si at Si#2", "wavenumber_cm⁻¹": 890, "shift_cm⁻¹": -7.4}, {"change": "¹⁵N in place of ¹⁴N at N#3", "wavenumber_cm⁻¹": 895, "shift_cm⁻¹": -2.4}], "by_method_cm⁻¹": {"r²SCAN": 897, "HSE06": 896, "PBEsol": 850, "RPBE": 861}, "methods'_range_as_%_of_their_mean": 5.4}, {"r²SCAN_wavenumber_cm⁻¹": 832, "degeneracy": 1, "lies": "12% above the host's phonon bands", "motion": "It mainly stretches N#4–Si#2.", "shares_of_its_kinetic_energy": {"N#4": 0.64, "Si#2": 0.24}, "moves_for_a_longest_of_1": {"Si#2": "-0.35 0.21 0.14", "N#3": "-0.05 0.02 0.05", "N#4": "0.72 -0.42 -0.55", "N#5": "0.05 -0.16 0.01", "N#6": "0.15 0.03 0.01"}, "changes_of_bonds_with_those_moves": {"Si#2–N#4": 1.39, "Si#2–N#5": -0.36, "Si#2–N#6": -0.32}, "direction_of_Si#2's_move": "71° from the c axis", "isotopes_in_r²SCAN": [{"change": "³⁰Si in place of ²⁸Si at Si#2", "wavenumber_cm⁻¹": 825, "shift_cm⁻¹": -6.4}, {"change": "¹⁵N in place of ¹⁴N at N#4", "wavenumber_cm⁻¹": 815, "shift_cm⁻¹": -16.9}], "by_method_cm⁻¹": {"r²SCAN": 832, "HSE06": 838, "PBEsol": 811, "RPBE": 826}, "methods'_range_as_%_of_their_mean": 3.3}, {"r²SCAN_wavenumber_cm⁻¹": 778, "degeneracy": 1, "lies": "5% above the host's phonon bands, but so near them that the longest longitudinal optical waves, which the cell lacks, may reach it", "shares_of_its_kinetic_energy": {"N#3": 0.32, "N#5": 0.19, "Si#2": 0.14, "N#6": 0.13}, "moves_for_a_longest_of_1": {"N#1": "-0.01 -0.05 0.02", "Si#2": "-0.23 -0.41 0.03", "N#3": "0.49 0.87 -0.03", "N#4": "0.09 0.08 -0.03", "N#5": "0.00 0.74 -0.19", "N#6": "0.54 0.32 0.13", "Ga#10": "-0.03 -0.09 -0.01", "Ga#12": "-0.06 -0.07 0.01"}, "changes_of_bonds_with_those_moves": {"Si#2–N#5": 1.15, "Si#2–N#6": -1.02}, "isotopes_in_r²SCAN": [{"change": "³⁰Si in place of ²⁸Si at Si#2", "wavenumber_cm⁻¹": 775, "shift_cm⁻¹": -3.0}]}, {"r²SCAN_wavenumber_cm⁻¹": 771, "degeneracy": 1, "lies": "4% above the host's phonon bands, but so near them that the longest longitudinal optical waves, which the cell lacks, may reach it", "motion": "It's mostly a motion of other atoms, with under a tenth of its kinetic energy on N#1 and Si#2.", "shares_of_its_kinetic_energy": {"N#6": 0.44, "N#5": 0.23, "N#4": 0.08, "Si#2": 0.07, "N#1": 0.02}, "moves_for_a_longest_of_1": {"N#1": "0.12 -0.08 0.17", "Si#2": "0.22 -0.03 0.18", "N#3": "0.05 0.17 0.04", "N#4": "0.28 -0.17 -0.27", "N#5": "-0.05 0.69 -0.22", "N#6": "-0.85 -0.44 -0.29"}, "changes_of_bonds_with_those_moves": {"N#1–Ga#7": -0.26, "Si#2–N#4": 0.26, "Si#2–N#5": 0.81, "Si#2–N#6": 1.22}, "isotopes_in_r²SCAN": [{"change": "¹⁵N in place of ¹⁴N at N#1", "wavenumber_cm⁻¹": 770, "shift_cm⁻¹": -0.7}, {"change": "³⁰Si in place of ²⁸Si at Si#2", "wavenumber_cm⁻¹": 769, "shift_cm⁻¹": -1.9}]}, {"r²SCAN_wavenumber_cm⁻¹": 765, "degeneracy": 1, "lies": "3% above the host's phonon bands, but so near them that the longest longitudinal optical waves, which the cell lacks, may reach it", "motion": "It's mostly a motion of other atoms, with under a tenth of its kinetic energy on N#1 and Si#2.", "shares_of_its_kinetic_energy": {"N#3": 0.5, "N#5": 0.19, "Si#2": 0.06, "N#6": 0.04, "Ga#12": 0.02}, "moves_for_a_longest_of_1": {"Si#2": "-0.09 -0.23 0.02", "N#3": "-0.51 -0.86 0.04", "N#4": "0.06 -0.05 -0.06", "N#5": "-0.02 0.59 -0.18", "N#6": "0.24 0.11 0.10", "Ga#10": "0.03 0.08 0.01", "Ga#12": "0.06 0.08 -0.01"}, "changes_of_bonds_with_those_moves": {"Si#2–N#5": 0.84, "Si#2–N#6": -0.46}, "isotopes_in_r²SCAN": [{"change": "³⁰Si in place of ²⁸Si at Si#2", "wavenumber_cm⁻¹": 763, "shift_cm⁻¹": -2.1}, {"change": "¹⁵N in place of ¹⁴N at N#3", "no_value": "It then mixes with other modes, or no longer counts as local."}]}, {"r²SCAN_wavenumber_cm⁻¹": 513, "degeneracy": 1, "lies": "in the gap between the host's phonon bands, from 342 to 538 cm⁻¹", "motion": "It's mostly a motion of other atoms, with under a tenth of its kinetic energy on N#1 and Si#2.", "shares_of_its_kinetic_energy": {"N#6": 0.31, "N#5": 0.29, "N#4": 0.28}, "moves_for_a_longest_of_1": {"N#4": "0.47 0.81 -0.01", "N#5": "-0.90 0.01 0.35", "N#6": "0.48 -0.80 -0.37", "Ga#9": "0.07 0.02 0.01", "Ga#11": "-0.01 0.07 -0.01"}}, {"r²SCAN_wavenumber_cm⁻¹": 484, "degeneracy": 1, "lies": "in the gap between the host's phonon bands, from 342 to 538 cm⁻¹", "shares_of_its_kinetic_energy": {"N#1": 0.27, "N#3": 0.17, "N#5": 0.15, "N#6": 0.12, "Si#2": 0.08, "Ga#7": 0.05, "N#4": 0.03}, "moves_for_a_longest_of_1": {"N#1": "-0.84 0.53 0.05", "Si#2": "0.09 -0.06 -0.38", "N#3": "-0.45 0.28 0.59", "N#4": "0.21 -0.15 0.24", "N#5": "0.26 -0.09 -0.70", "N#6": "0.17 -0.17 -0.61", "Ga#7": "0.16 -0.09 0.08", "Ga#10": "0.01 -0.09 -0.06", "Ga#12": "0.07 0.04 -0.05"}, "changes_of_bonds_with_those_moves": {"N#1–Si#2": 0.18, "N#1–Ga#7": 0.97}, "direction_of_N#1's_move": "87° from the c axis", "isotopes_in_r²SCAN": [{"change": "¹⁵N in place of ¹⁴N at N#1", "wavenumber_cm⁻¹": 480, "shift_cm⁻¹": -4.6}, {"change": "³⁰Si in place of ²⁸Si at Si#2", "wavenumber_cm⁻¹": 483, "shift_cm⁻¹": -1.4}]}, {"r²SCAN_wavenumber_cm⁻¹": 399, "degeneracy": 1, "lies": "in the gap between the host's phonon bands, from 342 to 538 cm⁻¹", "shares_of_its_kinetic_energy": {"Si#2": 0.39, "N#4": 0.1, "N#6": 0.09, "N#5": 0.07, "Ga#7": 0.06, "N#1": 0.05}, "moves_for_a_longest_of_1": {"N#1": "-0.11 0.15 -0.45", "Si#2": "-0.86 0.33 -0.39", "N#3": "0.02 -0.01 -0.19", "N#4": "-0.60 0.30 -0.20", "N#5": "-0.47 0.35 -0.16", "N#6": "-0.65 0.10 -0.17", "Ga#7": "0.15 -0.10 0.16", "Ga#10": "0.01 0.08 0.00", "Ga#12": "-0.06 -0.05 0.01"}, "changes_of_bonds_with_those_moves": {"N#1–Ga#7": 0.64, "Si#2–N#4": 0.16, "Si#2–N#6": -0.13}, "direction_of_Si#2's_move": "67° from the c axis", "isotopes_in_r²SCAN": [{"change": "¹⁵N in place of ¹⁴N at N#1", "wavenumber_cm⁻¹": 399, "shift_cm⁻¹": -0.6}, {"change": "³⁰Si in place of ²⁸Si at Si#2", "wavenumber_cm⁻¹": 394, "shift_cm⁻¹": -5.4}]}, {"r²SCAN_wavenumber_cm⁻¹": 386, "degeneracy": 1, "lies": "in the gap between the host's phonon bands, from 342 to 538 cm⁻¹", "shares_of_its_kinetic_energy": {"Si#2": 0.42, "N#5": 0.09, "N#6": 0.08, "Ga#9": 0.07, "Ga#11": 0.07, "N#4": 0.04, "N#1": 0.04}, "moves_for_a_longest_of_1": {"N#1": "0.25 0.33 0.03", "Si#2": "-0.42 -0.91 0.06", "N#3": "0.05 -0.03 0.06", "N#4": "-0.15 -0.40 0.02", "N#5": "-0.11 -0.64 0.05", "N#6": "-0.38 -0.46 -0.01", "Ga#7": "-0.07 -0.07 -0.03", "Ga#9": "0.15 0.21 0.04", "Ga#10": "-0.07 0.02 -0.06", "Ga#11": "0.09 0.24 -0.04", "Ga#12": "0.06 -0.02 0.05"}, "changes_of_bonds_with_those_moves": {"Si#2–N#5": 0.25, "Si#2–N#6": -0.21}, "direction_of_Si#2's_move": "87° from the c axis", "isotopes_in_r²SCAN": [{"change": "¹⁵N in place of ¹⁴N at N#1", "wavenumber_cm⁻¹": 386, "shift_cm⁻¹": -0.4}, {"change": "³⁰Si in place of ²⁸Si at Si#2", "wavenumber_cm⁻¹": 381, "shift_cm⁻¹": -5.6}]}, {"r²SCAN_wavenumber_cm⁻¹": 377, "degeneracy": 1, "lies": "in the gap between the host's phonon bands, from 342 to 538 cm⁻¹", "shares_of_its_kinetic_energy": {"Si#2": 0.2, "Ga#12": 0.13, "N#3": 0.13, "Ga#10": 0.12, "N#1": 0.1, "Ga#8": 0.07, "N#4": 0.04}, "moves_for_a_longest_of_1": {"N#1": "0.42 -0.17 -0.77", "Si#2": "0.39 -0.18 -0.77", "N#3": "0.87 -0.48 -0.09", "N#4": "0.43 -0.25 -0.30", "N#5": "0.17 -0.07 -0.28", "N#6": "0.19 -0.08 -0.28", "Ga#7": "0.02 -0.04 0.05", "Ga#8": "-0.16 0.12 0.26", "Ga#9": "-0.01 0.00 0.05", "Ga#10": "0.00 0.43 0.07", "Ga#11": "-0.01 -0.01 0.06", "Ga#12": "-0.38 -0.23 0.08"}, "changes_of_bonds_with_those_moves": {"N#1–Ga#7": 0.14}, "direction_of_Si#2's_move": "29° from the c axis", "isotopes_in_r²SCAN": [{"change": "¹⁵N in place of ¹⁴N at N#1", "wavenumber_cm⁻¹": 376, "shift_cm⁻¹": -1.4}, {"change": "³⁰Si in place of ²⁸Si at Si#2", "wavenumber_cm⁻¹": 375, "shift_cm⁻¹": -2.7}]}], "light_atoms_in_r²SCAN": [{"atom": "N#1", "neighbours_Å": {"N#3": 1.353, "Si#2": 1.687, "Ga#7": 1.931}, "principal_axes": [{"axis": "-0.39 0.24 0.89", "force_constant_eV/Å²": 52.8, "own_wavenumber_cm⁻¹": 1013, "quartiles_cm⁻¹": [400, 1280, 1280]}, {"axis": "-0.76 0.47 -0.46", "force_constant_eV/Å²": 29.4, "own_wavenumber_cm⁻¹": 755, "quartiles_cm⁻¹": [480, 900, 900]}, {"axis": "0.52 0.85 0.00", "force_constant_eV/Å²": 4.21, "own_wavenumber_cm⁻¹": 286, "quartiles_cm⁻¹": [240, 280, 280]}]}, {"atom": "Si#2", "neighbours_Å": {"N#1": 1.687, "N#4": 1.756, "N#5": 1.778, "N#6": 1.78}, "principal_axes": [{"axis": "0.32 -0.13 0.94", "force_constant_eV/Å²": 38.6, "own_wavenumber_cm⁻¹": 613, "quartiles_cm⁻¹": [380, 480, 900]}, {"axis": "0.81 -0.47 -0.34", "force_constant_eV/Å²": 32.9, "own_wavenumber_cm⁻¹": 565, "quartiles_cm⁻¹": [380, 400, 770]}, {"axis": "0.49 0.87 -0.04", "force_constant_eV/Å²": 25.7, "own_wavenumber_cm⁻¹": 500, "quartiles_cm⁻¹": [390, 390, 660]}]}], "bonds_by_method_Å": {"N#1–N#3": {"r²SCAN": 1.353, "HSE06": 1.342, "PBEsol": 1.346, "RPBE": 1.353}, "Si#2–N#1": {"r²SCAN": 1.687, "HSE06": 1.688, "PBEsol": 1.711, "RPBE": 1.705}}, "host_crystal": {"primitive_cell_Å": ["3.1839 0.0000 0.0000", "-1.5920 2.7574 0.0000", "0.0000 0.0000 5.1846"], "supercell_matrices": {"72 sites": [[-2, 1, 1], [2, -1, 1], [3, 3, 1]]}}, "run_times": ["r²SCAN relaxation, force constants and local modes, in VASP, in the small cell (73 atoms): 13,548 s on 16 vCPUs (AMD EPYC).", "HSE06 relaxation and displacements, in VASP, in the small cell (73 atoms): 5,041 s on 32 vCPUs (AMD EPYC).", "PBEsol relaxation and displacements, in VASP, in the small cell (73 atoms): 1,271 s on 16 vCPUs (Intel Xeon).", "RPBE relaxation and displacements, in VASP, in the small cell (73 atoms): 1,465 s on 16 vCPUs (AMD EPYC).", "r²SCAN single point at another spin, in VASP, in the small cell (73 atoms): 212 s on 16 vCPUs (AMD EPYC)."]}